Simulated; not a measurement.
{"formula": "NaAsF4", "space_group": "P2_1/c", "property": "Bader charges", "method": {"name": "r²SCAN+rVV10, with Bader's analysis of the density", "program": "our DFT code", "known_error": "In our tests on over 100 crystals, our DFT code's and VASP's mean charges of an element differed by 0.01 e in the median, and by about 0.3 e at most, in perchlorates, where our DFT code's match a calculation with all the electrons."}, "notes": ["Sites are numbered by element in the order of the structure's list, and are given only where an element's atoms differ by 0.05 e or more.", "A Bader charge is not an oxidation state: in a salt it's usually smaller, and in an alloy it also counts how the atoms share the space.", "Our own script averages the atoms' charges, and gives any maximum of the density on a bond between two like atoms of a non-metal or metalloid to those atoms.", "The remaining notes are on the crystal's structure and ground state.", "The gap of a halide in r²SCAN+rVV10 is typically 25 to 35% too narrow, by our tests."], "caution": "The crystal's structure or ground state is in some doubt; see the notes after the results.", "structure": {"cell": {"a": 7.812, "b": 5.448, "c": 8.255, "beta": 94.13}, "sites": [["Na", "4e", 0.1422, 0.1901, 0.1634], ["As", "4e", 0.3179, 0.6958, 0.3453], ["F", "4e", 0.1194, 0.6365, 0.8386], ["F", "4e", 0.1696, 0.0751, 0.9067], ["F", "4e", 0.2709, 0.569, 0.1491], ["F", "4e", 0.3907, 0.5239, 0.7305]], "relaxed_in": "r²SCAN+rVV10", "starting_structure": "a guess, made by putting other elements into another crystal's structure, and relaxing or resizing it with learned potentials"}, "values": {"mean_charges_e": {"Na": 0.91, "As": 2.08, "F": -0.75}, "charges_of_unlike_sites_e": {"F1": -0.73, "F2": -0.78, "F3": -0.72, "F4": -0.76}, "mean_basin_volumes_Å3": {"Na": 8.2, "As": 15.1, "F": 15.8}}, "ground_state": {"method": "r²SCAN+rVV10", "program": "our DFT code", "energy_above_hull_meV_per_atom": 0, "magnetic_order": "none"}, "notes_on_the_results": {"notes": ["The remaining notes are on the crystal's structure and ground state.", "Learned potentials relaxed some other structures of this formula and put them higher, and DFT didn't calculate them, so one may still be lower."]}, "run_times": {"this_property": ["Our DFT code, r²SCAN+rVV10 single point with Bader charges (24 atoms, 120 k-points): 21 s on 16 vCPUs (Intel Xeon)."]}}